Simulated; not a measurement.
{"material": "P-3m1 Tm₂O₂S(0001) on I4₁/amd YVO₄(100)", "family": "junctions of semiconductors and insulators", "design": {"substrate": "YVO4", "film": "Tm2O2S", "fit": 1}, "method": "One abrupt interface between two stoichiometric slabs in vacuum, at 0 K, with the film strained to the substrate. Indices are on the axes of each space group's standard setting. Each crystal was relaxed beforehand in r²SCAN+rVV10 in VASP. The learned potential PET-MAD ranked its faces and endings, and with D3 chose the arrangement, and but for magnetic metals and some other magnets set the film's thinning and inner displacements and each slab's far face, which DFT holds as they are. r²SCAN+rVV10 in our DFT code (PAW, 480 eV, dipole correction) relaxed up to 6 Å on each side of the interface, and the same atoms of each slab alone, for up to three pairs of endings. The values are those of the pair with the highest work of separation less the cost of its two cuts, which is the potential's less what the bare slabs gain in DFT. Band edges are those of the unstrained bulk crystals in HSE06, plus any spin–orbit shift from r²SCAN in VASP, lined up by the atoms' potentials in each slab's middle, and followed to the interface along any field there.", "check_against_measurements": {"summary": "The valence offsets were compared with published measurements on 103 pairs, whatever face was measured, and the conduction offsets on 40, many of them derived from measured gaps. They were 0.91 and 0.93 eV off (root mean square). Half of the valence offsets were within 0.38 eV, but 19 missed by over 1 eV, and the worst by 3.9 eV. Sorted afterwards, those with a face that is said to be made neutral by a partly filled plane, or with a warning of a field, did no better than predicting no change, and those with a gap of over 6 eV were about 1.2 eV off. The work and the dipole are unchecked. About a fifth of the library was added after this comparison: most of its magnets, ordered alloys and semimetals, every crystal of over 24 atoms, and those with Pr, Nd or a noble gas.", "properties": {"valence offset": {"bar": "missed, with a mean error in a change of 0.92 eV, against a bar of 0.35 and 1.76 for predicting no change", "least_change_taken_as_resolved": "0.95 eV"}, "conduction offset": {"bar": "missed, with a mean error in a change of 0.70 eV, against a bar of 0.35 and 1.42 for predicting no change", "least_change_taken_as_resolved": "0.95 eV"}}}, "known_limit": "Where our DFT code holds a lanthanide's 4f shell in the core, it uses pslibrary's PAW files with an added f projector. That projector was set by agreement with VASP, so a repeat in VASP isn't wholly independent. Our DFT code often warns that a k-mesh, which is shifted off Γ, lacks the crystal's symmetry. For 107 bulk crystals with that warning, the HSE06 gaps were within 0.1 eV of VASP's. Its effect on the slabs is untested.", "warnings": ["The 4f electrons of Tm are held in the core, as for a trivalent atom, by pslibrary's PAW files with an added f projector that was set by agreement with VASP.", "Nothing tests how far the two crystals would react in time, or whether this interface could be grown. Other faces, endings or oxygen contents can give very different values."], "caution": "Some of these results are doubtful; see the notes after them.", "substrate": {"formula": "YVO4", "space_group": "I4_1/amd", "lattice_lengths_A": [7.104, 7.104, 6.284], "face": "(100)", "cells_in_the_ending": 1, "outer_planes_before_relaxing": "O₂, Y₂V₂O₄ at 1.3 Å, O₂ at 2.6 Å", "on_the_relaxed_bare_face": "each element's outermost atom lies at a depth of 0.0 Å for O, 1.2 Å for V and 1.3 Å for Y", "hse06_gap_eV": 4.45, "r2scan_rvv10_gap_without_spin_orbit_coupling_eV": 3.3, "spin_orbit_coupling_included": true, "bare_ionisation_energy_eV": 8.65, "bare_electron_affinity_eV": 4.2}, "film": {"formula": "Tm2O2S", "space_group": "P-3m1", "lattice_lengths_A": [3.705, 3.705, 6.474], "face": "(0001)", "cells_in_the_ending": 1, "outer_planes_before_relaxing": "O, Tm at 0.6 Å, S at 2.4 Å", "on_the_relaxed_bare_face": "each element's outermost atom lies at a depth of 0.0 Å for O, 0.6 Å for Tm and 2.5 Å for S", "note": "The lattice lengths are the unstrained crystal's, and the bare levels the strained film's.", "hse06_gap_eV": 4.13, "r2scan_rvv10_gap_without_spin_orbit_coupling_eV": 3.45, "spin_orbit_coupling_included": true, "bare_ionisation_energy_eV": 6.05, "bare_electron_affinity_eV": 1.92}, "fit": "4 cells of Tm₂O₂S(0001) on 1 of YVO₄(100), with [1-100] along [001], in 44.6 Å² and 132 atoms; the film is strained by −2.1% and −4.1% in the plane and +2.6% along its normal", "values": {"valence_offset_eV": 2.31, "conduction_offset_eV": 1.99, "work_of_separation_J_per_m2": 0.92, "shortest_distance_across_A": 2.23, "interface_dipole_eV": -0.28, "alignment": "staggered (type II), with the lower conduction edge in YVO₄ and the higher valence edge in Tm₂O₂S"}, "standard_errors": {}, "definitions": {"valence_offset_eV": "The film's valence edge less the substrate's.", "conduction_offset_eV": "The film's conduction edge less the substrate's.", "work_of_separation_J_per_m2": "The energy to part the interface into two relaxed slabs, with the film still strained.", "shortest_distance_across_A": "The shortest distance between an atom of the substrate and one of the film.", "interface_dipole_eV": "How far joining raises the film's levels against the substrate's, from where a common vacuum level puts them."}, "search": ["the learned potential PET-MAD, with D3's dispersion, relaxed 32 placings, and has a work of separation of 0.94 J/m² for this one", "YVO₄ ends, before relaxing and in one cell of its face, in O₂, Y₂V₂O₄ at 1.3 Å, O₂ at 2.6 Å", "Tm₂O₂S ends, before relaxing and in one cell of its face, in O, Tm at 0.6 Å, S at 2.4 Å", "the potential has no spin, and was given Y in place of Tm"], "other_endings": [], "bonding": "shortest distance across 2.23 Å (Tm–O, the film's atom first); contacts within 1.17 times their covalent radii and 0.7 Å of both atoms' shortest: Tm–O 4.5 per nm² at 2.23–2.28 Å, O–Y 4.5 per nm² at 2.50–2.94 Å", "structure": {"cell_A": [[6.284, 0.0, 0.0], [0.0, 7.104, 0.0], [0.0, 0.0, 53.76]], "symbols": "O O Y Y V V O O O O O O O O Y Y V V O O O O O O O O Y Y V V O O O O O O O O Y Y V V O O O O O O O O Y Y V V O O O O O O O O Y Y V V O O O O O O O Tm S Tm O O Tm S Tm O O Tm S Tm O O Tm S Tm O O Tm S Tm O O Tm S Tm O O Tm S Tm O O Tm S Tm O O Tm S Tm O O Tm S Tm O O Tm S Tm O O Tm S Tm O", "substrate_atoms": 72, "positions_from_the_learned_potential_A": [[5.12, 3.55, 6.56], [5.88, 0.0, 6.56], [1.53, 7.1, 7.88], [3.18, 3.55, 7.88], [6.28, 3.55, 7.75], [4.73, 7.1, 7.75], [1.14, 2.25, 7.69], [3.58, 1.3, 7.69], [1.14, 4.85, 7.69], [3.58, 5.8, 7.69], [5.78, 7.1, 9.12], [5.22, 3.55, 9.12], [2.04, 7.1, 10.06], [2.68, 3.55, 10.06], [4.73, 3.55, 11.35], [6.27, 7.1, 11.35], [3.14, 7.1, 11.37], [1.58, 3.55, 11.37], [4.23, 5.8, 11.38], [0.48, 4.86, 11.38], [4.23, 1.31, 11.38], [0.49, 2.24, 11.38], [2.67, 3.55, 12.68], [2.05, 0.0, 12.68], [5.19, 3.55, 13.6], [5.81, 0.0, 13.6], [1.57, 0.0, 14.92], [3.14, 3.55, 14.92], [0.0, 3.55, 14.92], [4.71, 0.0, 14.92], [1.09, 2.24, 14.92], [3.62, 1.31, 14.92], [1.09, 4.87, 14.92], [3.62, 5.79, 14.92], [5.81, 0.0, 16.23], [5.19, 3.55, 16.23], [2.05, 0.0, 17.15], [2.67, 3.55, 17.15], [4.71, 3.55, 18.47], [0.0, 0.0, 18.47], [3.14, 0.0, 18.47], [1.57, 3.55, 18.47], [4.24, 5.79, 18.47], [0.48, 4.87, 18.47], [4.24, 1.31, 18.47], [0.48, 2.24, 18.47], [2.67, 3.55, 19.78], [2.05, 0.0, 19.78], [5.19, 3.55, 20.71], [5.81, 0.0, 20.71], [1.57, 0.0, 21.98], [3.13, 3.55, 22.0], [6.27, 3.55, 22.03], [4.71, 0.0, 22.01], [1.08, 2.24, 22.03], [3.62, 1.31, 22.01], [1.08, 4.86, 22.02], [3.63, 5.8, 22.01], [5.82, 7.1, 23.32], [5.19, 3.56, 23.36], [2.04, 7.1, 24.2], [2.61, 3.56, 24.24], [4.71, 3.56, 25.64], [0.03, 0.0, 25.49], [3.18, 0.01, 25.48], [1.56, 3.56, 25.58], [4.29, 5.8, 25.54], [0.45, 4.87, 25.7], [4.29, 1.32, 25.53], [0.45, 2.25, 25.69], [2.73, 3.55, 26.8], [2.1, 0.01, 26.76], [5.92, 5.33, 47.2], [4.85, 0.0, 46.52], [3.81, 5.33, 44.6], [5.9, 5.33, 42.68], [4.84, 0.01, 42.02], [5.91, 5.33, 40.34], [4.85, 0.01, 39.73], [3.8, 5.33, 37.86], [5.9, 5.33, 35.99], [4.84, 0.01, 35.38], [5.91, 5.33, 33.64], [4.86, 0.01, 32.96], [3.8, 5.34, 31.04], [5.9, 5.33, 29.22], [4.95, 0.01, 28.35], [5.92, 1.78, 47.2], [4.85, 3.56, 46.52], [3.81, 1.78, 44.6], [5.9, 1.78, 42.68], [4.84, 3.56, 42.02], [5.91, 1.78, 40.34], [4.85, 3.56, 39.73], [3.8, 1.78, 37.86], [5.9, 1.78, 35.99], [4.84, 3.56, 35.38], [5.91, 1.78, 33.64], [4.85, 3.56, 32.97], [3.8, 1.78, 31.04], [5.9, 1.79, 29.23], [4.96, 3.56, 28.26], [2.77, 0.01, 47.2], [1.71, 1.78, 46.52], [0.67, 0.01, 44.6], [2.76, 0.01, 42.68], [1.69, 1.78, 42.02], [2.77, 0.01, 40.34], [1.71, 1.78, 39.73], [0.66, 0.01, 37.86], [2.76, 0.01, 35.99], [1.69, 1.78, 35.38], [2.78, 0.01, 33.63], [1.7, 1.78, 32.98], [0.67, 0.01, 31.1], [2.75, 0.01, 29.02], [1.64, 1.8, 28.67], [2.77, 3.56, 47.2], [1.71, 5.33, 46.52], [0.67, 3.56, 44.6], [2.76, 3.56, 42.68], [1.69, 5.33, 42.02], [2.77, 3.56, 40.34], [1.71, 5.33, 39.73], [0.66, 3.56, 37.86], [2.76, 3.56, 35.99], [1.69, 5.33, 35.38], [2.78, 3.56, 33.63], [1.7, 5.34, 32.98], [0.66, 3.56, 31.11], [2.77, 3.56, 29.07], [1.64, 5.32, 28.66]], "relaxed_positions_A": [[5.12, 3.55, 6.56], [5.88, 0.0, 6.56], [1.53, 7.1, 7.88], [3.18, 3.55, 7.88], [6.28, 3.55, 7.75], [4.73, 7.1, 7.75], [1.14, 2.25, 7.69], [3.58, 1.3, 7.69], [1.14, 4.85, 7.69], [3.58, 5.8, 7.69], [5.78, 7.1, 9.12], [5.22, 3.55, 9.12], [2.04, 7.1, 10.06], [2.68, 3.55, 10.06], [4.73, 3.55, 11.35], [6.27, 7.1, 11.35], [3.14, 7.1, 11.37], [1.58, 3.55, 11.37], [4.23, 5.8, 11.38], [0.48, 4.86, 11.38], [4.23, 1.31, 11.38], [0.49, 2.24, 11.38], [2.67, 3.55, 12.68], [2.05, 0.0, 12.68], [5.19, 3.55, 13.6], [5.81, 0.0, 13.6], [1.57, 0.0, 14.92], [3.14, 3.55, 14.92], [0.0, 3.55, 14.92], [4.71, 0.0, 14.92], [1.09, 2.24, 14.92], [3.62, 1.31, 14.92], [1.09, 4.87, 14.92], [3.62, 5.79, 14.92], [5.81, 0.0, 16.23], [5.19, 3.55, 16.23], [2.05, 0.0, 17.15], [2.67, 3.55, 17.15], [4.71, 3.55, 18.47], [0.0, 0.0, 18.47], [3.14, 0.0, 18.47], [1.57, 3.55, 18.47], [4.24, 5.79, 18.47], [0.48, 4.87, 18.47], [4.24, 1.31, 18.47], [0.48, 2.24, 18.47], [2.67, 3.55, 19.78], [2.05, 0.0, 19.78], [5.19, 3.55, 20.71], [5.81, 0.0, 20.71], [1.56, 0.0, 21.99], [3.13, 3.55, 22.02], [6.27, 3.55, 22.04], [4.71, 0.0, 22.01], [1.08, 2.24, 22.02], [3.62, 1.31, 22.01], [1.08, 4.86, 22.02], [3.62, 5.79, 22.01], [5.79, 7.11, 23.33], [5.19, 3.55, 23.36], [2.02, 7.11, 24.2], [2.58, 3.55, 24.23], [4.72, 3.56, 25.69], [-0.01, 0.0, 25.55], [3.17, 0.0, 25.46], [1.55, 3.56, 25.58], [4.27, 5.79, 25.5], [0.45, 4.87, 25.71], [4.27, 1.32, 25.5], [0.45, 2.24, 25.71], [2.72, 3.56, 26.79], [2.12, 0.0, 26.76], [5.96, 5.33, 46.89], [4.89, 0.0, 46.21], [3.85, 5.33, 44.28], [5.94, 5.33, 42.37], [4.88, 0.0, 41.71], [5.95, 5.33, 40.03], [4.89, 0.0, 39.42], [3.84, 5.33, 37.55], [5.94, 5.33, 35.68], [4.88, 0.0, 35.07], [5.95, 5.33, 33.4], [4.9, 0.0, 32.79], [3.86, 5.34, 30.88], [5.96, 5.33, 29.12], [5.05, 0.0, 28.22], [5.96, 1.78, 46.89], [4.89, 3.56, 46.21], [3.85, 1.78, 44.28], [5.94, 1.78, 42.37], [4.88, 3.56, 41.71], [5.95, 1.78, 40.03], [4.89, 3.56, 39.42], [3.84, 1.78, 37.55], [5.94, 1.78, 35.68], [4.88, 3.56, 35.07], [5.95, 1.78, 33.4], [4.89, 3.56, 32.79], [3.86, 1.77, 30.88], [5.96, 1.78, 29.12], [5.01, 3.56, 28.18], [2.81, 0.0, 46.89], [1.75, 1.78, 46.21], [0.7, 0.0, 44.28], [2.8, 0.0, 42.37], [1.73, 1.78, 41.71], [2.81, 0.0, 40.03], [1.75, 1.78, 39.42], [0.7, 0.0, 37.55], [2.8, 0.0, 35.68], [1.73, 1.78, 35.07], [2.82, 0.0, 33.39], [1.75, 1.78, 32.79], [0.71, 0.0, 30.95], [2.79, 0.0, 28.94], [1.69, 1.8, 28.6], [2.81, 3.56, 46.89], [1.75, 5.33, 46.21], [0.7, 3.56, 44.28], [2.8, 3.56, 42.37], [1.73, 5.33, 41.71], [2.81, 3.56, 40.03], [1.75, 5.33, 39.42], [0.7, 3.56, 37.55], [2.8, 3.56, 35.68], [1.73, 5.33, 35.07], [2.82, 3.56, 33.38], [1.75, 5.33, 32.79], [0.69, 3.56, 30.96], [2.8, 3.56, 29.01], [1.69, 5.31, 28.6]], "largest_force_eV_per_A": 0.07}, "notes_on_the_results": {"warnings": ["The slab of Tm₂O₂S carries a field, by which its levels are put 0.17 eV higher at the interface than in its middle. The values are less sure for that.", "In the slab of Tm₂O₂S, the elements' potentials have shifted from the bulk's by amounts that differ by 0.33 eV, and their mean places its edges."]}, "run_times": ["structure search with the learned potential PET-MAD and D3 (132 atoms): 175 s on 16 vCPUs (AMD EPYC).", "r²SCAN+rVV10 potentials and edges of a bulk crystal in our DFT code, 2 runs (5 to 12 atoms): 8 to 9 s each on 16 vCPUs (AMD EPYC, Intel Xeon).", "HSE06 band edges of a bulk crystal in our DFT code (12 atoms): 21 s on 16 vCPUs (Intel Xeon).", "HSE06 band edges of a bulk crystal in our DFT code (5 atoms): 21 s on 16 vCPUs (AMD EPYC).", "r²SCAN+rVV10 relaxation of a slab in our DFT code, 3 runs (60 to 132 atoms): 52 to 766 s each on 16 vCPUs (AMD EPYC, Intel Xeon).", "r²SCAN+rVV10 single point of a slab in our DFT code, 3 runs (60 to 132 atoms): 38 to 323 s each on 16 vCPUs (AMD EPYC, Intel Xeon)."]}